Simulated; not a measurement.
{"material": "Cmcm ScGe(010) on F-43m AlAs(110)", "family": "metals on semiconductors and insulators", "design": {"substrate": "AlAs", "film": "ScGe", "fit": 1}, "method": "One abrupt interface between two stoichiometric slabs in vacuum, at 0 K, with the film strained to the substrate. Indices are on the axes of each space group's standard setting. Each crystal was relaxed beforehand in r²SCAN+rVV10 in VASP. The learned potential PET-MAD ranked its faces and endings, and with D3 chose the arrangement, and but for magnetic metals and some other magnets set the film's thinning and inner displacements and each slab's far face, which DFT holds as they are. r²SCAN+rVV10 in our DFT code (PAW, 480 eV, dipole correction) relaxed up to 6 Å on each side of the interface, and the same atoms of each slab alone, for up to three pairs of endings. The values are those of the pair with the highest work of separation less the cost of its two cuts, which is the potential's less what the bare slabs gain in DFT. Band edges are those of the unstrained bulk crystals in HSE06, plus any spin–orbit shift from r²SCAN in VASP, lined up by the atoms' potentials in each slab's middle, and followed to the interface along any field there.", "check_against_measurements": {"summary": "The barriers were compared with published measurements on 249 pairs, whatever face was measured and with a pair's two barriers related by its measured gap, and were 0.45 eV off for electrons and 0.53 for holes (root mean square), with the largest misses on wide gaps. Their differences between two substrates under one metal beat predicting none, though for electrons only narrowly without the gaps of over 5 eV, but those between two metals on one substrate didn't: they were 0.44 eV off against 0.38, though 70% of those measured at 0.2 eV or more had the right sign. The works were compared with those of 62 pairs, mostly from liquid drops on ceramics or glass and then raised by 28% (the median by which the solid metals' calculated surface energies exceed their liquids' measured surface tensions), and were 0.76 J/m² too high on average, most of all on nitrides, SiC and diamond, and their differences were worse than predicting none (1.04 against 0.54 J/m²). The dipole is unchecked. Where two metals' barriers were calculated to differ by 0.65 eV or more, the measured difference was typically a third of that, so a ranking of metals is the calculation's, and may not hold in real contacts. The 25 electron barriers that were calculated at 0.6 eV or less, with 1.5 eV or more for holes, were 0.5 eV too low on average. About a fifth of the library was added after this comparison: most of its magnets, ordered alloys and semimetals, every crystal of over 24 atoms, and those with Pr, Nd or a noble gas. Eleven electron barriers with those metals, seven of them Cr's, were then 0.77 eV off, or 0.43 without Cr on BN, which was 2.2 eV too low. Three more were stopped unfinished.", "properties": {"electron barrier": {"bar": "missed, with an error in a change of substrate of 0.63 eV, against a bar of 0.40 and 1.31 for predicting no change", "least_change_taken_as_resolved": "0.65 eV"}, "hole barrier": {"bar": "missed, with an error in a change of substrate of 0.80 eV, against a bar of 0.40 and 1.71 for predicting no change", "least_change_taken_as_resolved": "0.8 eV"}}, "failed": {"a barrier's change between two metals on one substrate": "an error of 0.44 eV, against a bar of 0.40 and 0.38 for predicting no change", "work of separation": "an error in a change of 1.04 J/m², against a bar of 0.45 and 0.54 for predicting no change"}}, "known_limit": "Against measurements of liquid metals on crystals with a gap, this method's works of separation did worse than predicting no change. They are those of ideal, clean faces, and can be many times the measured ones, above all on diamond, SiC and nitrides. Our DFT code often warns that a k-mesh, which is shifted off Γ, lacks the crystal's symmetry. For 107 bulk crystals with that warning, the HSE06 gaps were within 0.1 eV of VASP's. Its effect on the slabs is untested.", "warnings": ["Nothing tests how far the two crystals would react in time, or whether this interface could be grown. Other faces, endings or oxygen contents can give very different values."], "substrate": {"formula": "AlAs", "space_group": "F-43m", "lattice_lengths_A": [5.667, 5.667, 5.667], "face": "(110)", "cells_in_the_ending": 1, "outer_planes_before_relaxing": "AlAs, AlAs at 2.0 Å", "on_the_relaxed_bare_face": "each element's outermost atom lies at a depth of 0.0 Å for As and 0.7 Å for Al", "hse06_gap_eV": 1.98, "r2scan_rvv10_gap_without_spin_orbit_coupling_eV": 1.76, "spin_orbit_coupling_included": true, "bare_ionisation_energy_eV": 5.74, "bare_electron_affinity_eV": 3.76}, "film": {"formula": "ScGe", "space_group": "Cmcm", "lattice_lengths_A": [4.009, 10.064, 3.758], "face": "(010)", "cells_in_the_ending": 1, "outer_planes_before_relaxing": "Sc, Ge at 0.5 Å, Ge at 2.3 Å, Sc at 2.7 Å", "on_the_relaxed_bare_face": "each element's outermost atom lies at a depth of 0.0 Å for Sc and 0.2 Å for Ge", "note": "The lattice lengths are the unstrained crystal's, and the bare levels the strained film's.", "bare_work_function_eV": 2.87}, "fit": "3 cells of ScGe(010) on 2 of AlAs(110), with [100] along [1-10], in 45.4 Å² and 72 atoms; the film is strained by +0.5% and +0.0% in the plane and +0.1% along its normal", "values": {"electron_barrier_eV": 0.96, "hole_barrier_eV": 1.02, "work_of_separation_J_per_m2": 1.38, "shortest_distance_across_A": 2.66, "interface_dipole_eV": -1.85}, "standard_errors": {}, "definitions": {"electron_barrier_eV": "The substrate's conduction edge less the Fermi level.", "hole_barrier_eV": "The Fermi level less the substrate's valence edge.", "work_of_separation_J_per_m2": "The energy to part the interface into two relaxed slabs, with the film still strained.", "shortest_distance_across_A": "The shortest distance between an atom of the substrate and one of the film.", "interface_dipole_eV": "How far joining raises the film's levels against the substrate's, from where a common vacuum level puts them."}, "search": ["the learned potential PET-MAD, with D3's dispersion, relaxed 32 placings, and has a work of separation of 1.51 J/m² for this one", "AlAs ends, before relaxing and in one cell of its face, in AlAs, AlAs at 2.0 Å", "ScGe ends, before relaxing and in one cell of its face, in Sc, Ge at 0.5 Å, Ge at 2.3 Å, Sc at 2.7 Å"], "other_endings": [], "bonding": "shortest distance across 2.66 Å (Sc–As, the film's atom first); contacts within 1.17 times their covalent radii and 0.7 Å of both atoms' shortest: Sc–As 6.6 per nm² at 2.66–3.15 Å, Sc–Al 8.8 per nm² at 3.09–3.26 Å", "structure": {"cell_A": [[4.007, 0.0, 0.0], [0.0, 11.334, 0.0], [0.0, 0.0, 44.8]], "symbols": "Al As Al As Al As Al As Al As Al As Al As Al As Al As Al As Al As Al As Al As Al As Al As Al As Al As Al As Sc Ge Ge Sc Sc Ge Ge Sc Sc Ge Ge Sc Sc Ge Ge Sc Sc Ge Ge Sc Sc Ge Ge Sc Sc Ge Ge Sc Sc Ge Ge Sc Sc Ge Ge Sc", "substrate_atoms": 36, "positions_from_the_learned_potential_A": [[4.0, 10.91, 7.49], [2.0, 4.08, 6.81], [2.0, 2.85, 8.93], [4.01, 1.43, 9.05], [0.0, 11.32, 11.05], [2.0, 4.22, 11.01], [2.0, 2.83, 13.03], [0.0, 1.42, 13.03], [0.0, 0.0, 15.03], [2.0, 4.25, 15.03], [2.0, 2.83, 17.04], [0.0, 1.42, 17.04], [4.01, 11.3, 19.02], [2.0, 4.31, 19.01], [2.0, 2.83, 20.92], [4.01, 1.44, 20.97], [4.01, 0.08, 23.01], [1.99, 3.95, 23.07], [4.0, 5.24, 7.49], [2.0, 9.75, 6.81], [2.0, 8.52, 8.93], [4.01, 7.09, 9.05], [0.0, 5.65, 11.05], [2.0, 9.89, 11.01], [2.0, 8.5, 13.03], [0.0, 7.08, 13.03], [0.0, 5.67, 15.03], [2.0, 9.92, 15.03], [2.0, 8.5, 17.04], [0.0, 7.08, 17.04], [4.01, 5.71, 19.07], [2.0, 9.88, 19.04], [2.0, 8.49, 21.06], [4.0, 7.05, 21.16], [4.0, 5.48, 23.09], [2.0, 9.99, 22.98], [2.0, 7.26, 37.99], [4.0, 5.37, 37.76], [4.0, 7.26, 35.85], [2.0, 5.37, 35.38], [4.0, 7.26, 33.11], [1.99, 5.37, 32.64], [1.99, 7.26, 30.83], [4.0, 5.37, 30.36], [2.0, 7.26, 28.03], [4.0, 5.39, 27.59], [4.0, 7.12, 25.46], [1.99, 5.24, 25.37], [2.0, 11.04, 37.99], [4.0, 9.15, 37.76], [4.0, 11.03, 35.85], [2.0, 9.14, 35.38], [4.0, 11.04, 33.11], [1.99, 9.15, 32.64], [1.99, 11.04, 30.83], [4.0, 9.15, 30.36], [2.0, 11.0, 28.04], [4.0, 9.12, 27.67], [4.0, 11.09, 25.78], [1.99, 9.07, 25.43], [2.0, 3.48, 37.99], [4.0, 1.59, 37.76], [4.0, 3.48, 35.85], [2.0, 1.59, 35.38], [4.0, 3.48, 33.11], [1.99, 1.59, 32.64], [1.99, 3.48, 30.83], [4.0, 1.59, 30.36], [2.0, 3.46, 28.1], [4.0, 1.55, 27.62], [4.0, 3.42, 25.97], [1.99, 1.69, 25.15]], "relaxed_positions_A": [[4.0, 10.91, 7.49], [2.0, 4.08, 6.81], [2.0, 2.85, 8.93], [4.01, 1.43, 9.05], [0.0, 11.32, 11.05], [2.0, 4.22, 11.01], [2.0, 2.83, 13.03], [0.0, 1.42, 13.03], [0.0, 0.0, 15.03], [2.0, 4.25, 15.03], [2.0, 2.83, 17.04], [0.0, 1.42, 17.04], [4.01, 11.3, 19.02], [2.0, 4.33, 19.0], [2.0, 2.84, 20.9], [4.0, 1.47, 20.94], [4.0, 0.18, 23.04], [2.0, 3.95, 23.08], [4.0, 5.24, 7.49], [2.0, 9.75, 6.81], [2.0, 8.52, 8.93], [4.01, 7.09, 9.05], [0.0, 5.65, 11.05], [2.0, 9.89, 11.01], [2.0, 8.5, 13.03], [0.0, 7.08, 13.03], [0.0, 5.67, 15.03], [2.0, 9.92, 15.03], [2.0, 8.5, 17.04], [0.0, 7.08, 17.04], [4.01, 5.74, 19.09], [2.0, 9.88, 19.05], [2.0, 8.53, 21.11], [4.0, 7.07, 21.2], [4.0, 5.45, 23.1], [2.0, 10.1, 23.0], [2.0, 7.19, 38.03], [4.01, 5.3, 37.8], [4.0, 7.19, 35.9], [2.0, 5.3, 35.43], [4.0, 7.19, 33.15], [2.0, 5.31, 32.68], [2.0, 7.19, 30.88], [4.0, 5.31, 30.4], [2.0, 7.19, 28.07], [4.0, 5.3, 27.64], [4.0, 7.11, 25.52], [2.0, 5.18, 25.43], [2.0, 10.97, 38.03], [4.01, 9.08, 37.8], [4.0, 10.97, 35.9], [2.0, 9.08, 35.43], [4.0, 10.97, 33.15], [2.0, 9.08, 32.68], [2.0, 10.97, 30.88], [4.0, 9.08, 30.4], [2.0, 10.95, 28.11], [4.0, 9.06, 27.7], [4.0, 10.98, 25.85], [2.0, 9.03, 25.44], [2.0, 3.42, 38.03], [4.01, 1.53, 37.8], [4.0, 3.42, 35.9], [2.0, 1.52, 35.43], [4.0, 3.42, 33.15], [2.0, 1.53, 32.68], [2.0, 3.42, 30.88], [4.0, 1.53, 30.4], [2.0, 3.4, 28.16], [4.0, 1.49, 27.63], [4.0, 3.36, 25.97], [2.0, 1.61, 25.18]], "largest_force_eV_per_A": 0.054}, "run_times": ["structure search with the learned potential PET-MAD and D3 (72 atoms): 114 s on 16 vCPUs (Intel Xeon).", "r²SCAN+rVV10 potentials and edges of a bulk crystal in our DFT code (2 atoms): 4 s on 16 vCPUs (AMD EPYC).", "HSE06 band edges of a bulk crystal in our DFT code (2 atoms): 6 s on 16 vCPUs (AMD EPYC).", "r²SCAN+rVV10 relaxation of a slab in our DFT code, 3 runs (36 to 72 atoms): 35 to 134 s each on 16 vCPUs (Intel Xeon).", "r²SCAN+rVV10 single point of a slab in our DFT code, 3 runs (36 to 72 atoms): 31 to 293 s each on 16 vCPUs (Intel Xeon)."]}